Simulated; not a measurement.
{"property": "how strain changes a point defect's energies", "host": "β-Si3N4", "formula": "Si3N4", "defect": "Si on a site of N paired with a vacancy of N", "symbol": "Si_N–v_N", "method": "Plane-wave PAW DFT, in a supercell of 168 sites with one k-point away from Γ, Gaussian smearing of 0.01 eV and no symmetry, at 0 K and without vibrations, dispersion or spin–orbit coupling. Each charge starts from its own lowest site, structure and spin, which a search of many sites, rebonded shapes and random moves had found in r²SCAN and HSE06, without strain and with an older build. HSE06 relaxed the atoms to 0.005 eV/Å without strain, and to 0.01 at each strain of the series. DD-r²SCAN and r²SCAN each moved the atoms again, without strain. Each method has its own lattice and elastic constants, and its cutoff's middle is 510 eV in HSE06, 570 eV in DD-r²SCAN and 570 eV in r²SCAN. DD-r²SCAN is a dielectric-dependent global hybrid on r²SCAN, whose 24.8% of exact exchange is the inverse of r²SCAN's optical permittivity. Each relaxed cell was searched for lower electronic states, with an open shell's net spin held. A strained one starts from the unstrained structure and magnetic order, so another form may come lower under strain. Dipoles come from the stress less the perfect supercell's, averaged over the defect's own symmetry. Charged formation energies have Kumagai and Oba's correction, with r²SCAN's static permittivity and its slope in the strain. Their dipoles take the band edge's own slope, in place of the program's estimated offset.", "known_error": "Against measurements, and as a share of their mean size, HSE06 missed the volumes of 12 dopants in Si, Ge, GaAs and diamond by 20% on average, the pressure shifts of 16 levels in Si, Ge, GaAs and InP by 19%, and the traceless dipoles of 6 defects in Si and diamond by 26%, with every clear sign right. Most of those levels' shifts are largely the band's own. No other host was checked, and so no oxide or nitride.", "definitions": "Strain and stress are positive in tension. The conventional cell's a lies along x and its b in the plane of x and y, and tensors are listed as xx, yy, zz, yz, xz and xy. The elastic dipole is minus the formation energy's slope in the strain, with the atoms' chemical potentials fixed. The relaxation volume is that energy's slope in the pressure, where 1 Å³ is 6.24 meV/GPa. It's the crystal's change of volume at a fixed number of sites. An atom's listed neighbours are only its nearest, and may leave out bonds that are over about a tenth longer. So these volumes and the series leave out the new site that a vacancy's atom may take elsewhere, which its formation volume and enthalpy would include. A charged defect's values depend on where its electrons go, and have the Fermi level tied to the valence band's top unless they name the conduction band. Where a strain splits either edge, dipoles and slopes take its mean, while the series takes the highest valence state and the lowest conduction one. Under biaxial strain the crystal is a film on the named plane with a free face, and under uniaxial stress a bar along the named direction with free sides, both by linear elasticity. Slopes are for the printed orientation under each equivalent plane or direction. The series takes at each sign the one that lowers the energy most, as if the defect could turn. Each charge is oriented and turned by itself, so the difference of two charges' printed slopes needn't be a level's. The values hold only for the printed form and its copies under the host's symmetry. Any form on an unlike site or along an unlike bond wasn't strained, though it can lie close in energy and have slopes of the other sign.", "notes": ["By the search it can also take the charge -3, +2 and +3, at which it wasn't strained.", "All the methods share a supercell and k-point that needn't have the host's symmetry. Where an unpaired electron has nearly equal orbitals to choose from, that can pick one or turn the dipole."], "host_crystal": {"space_group": "P6_3/m", "a_b_c_Å": {"HSE06": [7.598, 7.598, 2.903], "DD-r²SCAN": [7.566, 7.566, 2.892], "r²SCAN": [7.605, 7.605, 2.906]}, "volume_per_atom_Å3": {"HSE06": 10.36, "DD-r²SCAN": 10.24, "r²SCAN": 10.4}, "bulk_modulus_GPa": {"HSE06": 257, "DD-r²SCAN": 269, "r²SCAN": 254}, "elastic_constants_in_HSE06_GPa": {"C11": 439, "C12": 199, "C13": 116, "C33": 571, "C44": 109, "C66": 120}, "band_gap_eV": {"HSE06": 5.78, "DD-r²SCAN": 7.01, "r²SCAN": 4.99}, "gap_under_pressure_meV_per_GPa": {"HSE06": 13.8, "DD-r²SCAN": 14.1, "r²SCAN": 14.4}, "dipole_to_add_per_unit_charge_for_the_conduction_band_in_HSE06_eV": [-4.3, -4.3, 21.1, 0.0, 0.0, 0.0]}, "states": [{"charge": 1, "net_spin_μB": 1, "structure_in_HSE06": {"point_group_within_0.04_Å": "1", "in_words": "One Si has 1 N at 1.94 Å and 3 Si at 2.17 to 2.22 Å, and lies 0.58 Å from a site of N, which in the perfect crystal has 3 neighbours at a mean 1.73 Å. A site of N, which in the perfect crystal has 3 neighbours at a mean 1.73 Å, is empty, with 1 Si at 1.22 Å and 2 Si at 1.76 to 1.78 Å from its middle. The host's other largest moves are Si by 0.67 Å, N by 0.42 Å, Si by 0.41 Å and N by 0.35 Å. The largest moments, in μB, are 0.24 on Si, 0.18 on Si and 0.17 on Si.", "nearest_atoms_Å": ["Si -0.64 1.14 0.28", "Si -0.57 -1.00 -0.29", "Si 1.42 -1.60 -1.79", "Si 1.46 -1.60 1.24", "N -0.70 1.24 2.21", "Si 1.20 2.17 -0.25", "Si -2.37 2.42 -0.27", "N -1.63 -1.26 1.17"]}, "elastic_dipole_eV": {"HSE06": [19.3, 23.7, 5.3, -1.4, 2.1, 3.4], "DD-r²SCAN": [20.3, 24.6, 5.6, -1.5, 2.3, 3.5], "r²SCAN": [19.7, 23.7, 5.6, -1.4, 2.1, 3.4]}, "relaxation_volume_Å3": {"HSE06": 10.3, "DD-r²SCAN": 10.3, "r²SCAN": 10.6}, "relaxation_volume_with_the_Fermi_level_at_the_conduction_band_Å3": {"HSE06": 12.5, "DD-r²SCAN": 12.6, "r²SCAN": 12.9}, "slopes_of_the_formation_energy": {"meV_per_%_of_biaxial_strain": {"(0 0 1)": {"HSE06": -409, "DD-r²SCAN": -427, "r²SCAN": -411}}, "meV_per_%_of_strain_under_uniaxial_stress": {"[1 0 0]": {"HSE06": -87, "DD-r²SCAN": -92, "r²SCAN": -90}, "[1 1 0]": {"HSE06": -176, "DD-r²SCAN": -181, "r²SCAN": -176}, "[0 1 0]": {"HSE06": -91, "DD-r²SCAN": -95, "r²SCAN": -91}}}}, {"charge": 0, "net_spin_μB": 0, "structure_in_HSE06": {"point_group_within_0.1_Å": "m", "in_words": "One Si lies between the sites, with 4 Si at 2.14 to 2.33 Å. A site of N, which in the perfect crystal has 3 neighbours at a mean 1.73 Å, is empty, with 2 Si at 1.87 to 1.88 Å and 1 Si at 2.41 Å from its middle. A site of N, which in the perfect crystal has 3 neighbours at a mean 1.73 Å, is empty, with 1 Si at 1.47 Å, 1 Si at 1.78 Å and 1 Si at 2.10 Å from its middle. The host's other largest moves are Si by 0.70 Å, N by 0.41 Å, N by 0.41 Å and Si by 0.40 Å.", "nearest_atoms_Å": ["Si -0.01 0.52 0.00", "Si 0.78 -1.47 0.00", "Si -0.81 -3.23 0.00", "Si 0.60 1.91 -1.61", "Si 0.60 1.91 1.60", "Si -2.27 -0.07 0.00", "N -2.48 0.66 -1.57", "N -2.48 0.66 1.56"]}, "elastic_dipole_eV": {"HSE06": [5.9, 28.6, 21.7, 0.0, 0.0, -15.9], "DD-r²SCAN": [5.9, 30.4, 23.1, 0.0, 0.0, -16.9], "r²SCAN": [5.8, 29.2, 22.2, 0.0, 0.0, -16.2]}, "relaxation_volume_Å3": {"HSE06": 11.6, "DD-r²SCAN": 11.7, "r²SCAN": 12.0}, "slopes_of_the_formation_energy": {"meV_per_%_of_biaxial_strain": {"(0 0 1)": {"HSE06": -257, "DD-r²SCAN": -270, "r²SCAN": -262}}, "meV_per_%_of_strain_under_uniaxial_stress": {"[1 0 0]": {"HSE06": 88, "DD-r²SCAN": 97, "r²SCAN": 91}, "[1 1 0]": {"HSE06": 42, "DD-r²SCAN": 44, "r²SCAN": 41}, "[0 1 0]": {"HSE06": -352, "DD-r²SCAN": -374, "r²SCAN": -359}}}}, {"charge": -2, "net_spin_μB": 0, "structure_in_HSE06": {"point_group_within_0.1_Å": "1", "in_words": "One Si lies between the sites, with 3 Si at 2.18 to 2.20 Å and 1 Si at 2.62 Å. A site of N, which in the perfect crystal has 3 neighbours at a mean 1.73 Å, is empty, with 3 Si at 1.48 to 1.72 Å from its middle. A site of N, which in the perfect crystal has 3 neighbours at a mean 1.73 Å, is empty, with 2 Si at 1.83 to 1.88 Å and 1 Si at 2.16 Å from its middle. The host's other largest moves are Si by 0.45 Å, N by 0.33 Å, N by 0.31 Å and Si by 0.30 Å.", "nearest_atoms_Å": ["Si 0.30 -0.58 0.35", "Si 1.09 1.68 -2.21", "Si -0.73 0.41 -1.30", "Si 1.32 1.82 0.53", "Si -0.73 0.37 2.04", "Si -0.63 -2.56 0.48", "N 0.52 1.57 2.15", "N 0.12 -3.13 -1.03"]}, "Bader_charges_and_volumes_in_HSE06": "Si +1.03 e and 15.8 Å³", "elastic_dipole_eV": {"HSE06": [-0.5, 22.7, 29.6, 5.9, 7.9, 2.9], "DD-r²SCAN": [-0.6, 24.2, 31.2, 6.1, 8.3, 3.0], "r²SCAN": [0.1, 23.2, 30.0, 5.8, 8.0, 2.7]}, "relaxation_volume_Å3": {"HSE06": 10.5, "DD-r²SCAN": 10.6, "r²SCAN": 10.9}, "relaxation_volume_with_the_Fermi_level_at_the_conduction_band_Å3": {"HSE06": 6.1, "DD-r²SCAN": 6.1, "r²SCAN": 6.3}, "slopes_of_the_formation_energy": {"meV_per_%_of_biaxial_strain": {"(0 0 1)": {"HSE06": -101, "DD-r²SCAN": -111, "r²SCAN": -114}}, "meV_per_%_of_strain_under_uniaxial_stress": {"[1 0 0]": {"HSE06": 136, "DD-r²SCAN": 145, "r²SCAN": 131}, "[1 1 0]": {"HSE06": -147, "DD-r²SCAN": -158, "r²SCAN": -148}, "[0 1 0]": {"HSE06": -76, "DD-r²SCAN": -83, "r²SCAN": -82}}}}], "levels": [{"transition": "(+1/0)", "notes": ["These charges' lowest forms are different centres, on unlike sites, along unlike axes or with their parts exchanged. So this level and its shifts hold only if the defect can move from one to the other."], "above_the_valence_band_eV": {"HSE06": 1.85, "DD-r²SCAN": 2.48, "r²SCAN": 1.31}, "growth_of_its_distance_from_the_valence_band_meV_per_GPa": {"HSE06": 8, "DD-r²SCAN": 9, "r²SCAN": 9}, "growth_of_its_distance_from_the_conduction_band_meV_per_GPa": {"HSE06": 6, "DD-r²SCAN": 5, "r²SCAN": 6}}, {"transition": "(0/-2)", "notes": ["These charges' lowest forms are different centres, on unlike sites, along unlike axes or with their parts exchanged. So this level and its shifts hold only if the defect can move from one to the other."], "above_the_valence_band_eV": {"HSE06": 3.62, "DD-r²SCAN": 4.22, "r²SCAN": 2.97}, "growth_of_its_distance_from_the_valence_band_meV_per_GPa": {"HSE06": -4, "DD-r²SCAN": -3, "r²SCAN": -3}, "growth_of_its_distance_from_the_conduction_band_meV_per_GPa": {"HSE06": 17, "DD-r²SCAN": 18, "r²SCAN": 18}}], "agreement_of_the_methods": "Each of the defect's volumes and slopes has 3 methods. Of the 20 that aren't close to zero, they agree on every sign, and their range is a median 5% of the largest size. They agree on the order of the charges' volumes.", "series_in_HSE06": {"hydrostatic_pressure": {"volume_change_%": [-1.5, 0.0, 1.5], "pressure_GPa": [3.96, 0.0, -3.74], "band_gap_eV": [5.837, 5.784, 5.731], "charge_+1": {"change_in_formation_energy_meV": [242, 0, -253], "the_same_at_the_conduction_band_meV": [295, 0, -305], "mean_distance_from_Si_to_its_1_nearest_N_Å": [1.933, 1.938, 1.942], "mean_distance_from_an_empty_site_of_N_to_its_neighbours_Å": [1.572, 1.588, 1.604]}, "charge_0": {"change_in_formation_energy_meV": [276, 0, -283], "mean_distance_from_Si_to_its_4_nearest_Si_Å": [2.211, 2.224, 2.237], "mean_distance_from_an_empty_site_of_N_to_its_neighbours_Å": [1.907, 1.919, 1.931]}, "charge_-2": {"change_in_formation_energy_meV": [240, 0, -261], "mean_distance_from_Si_to_its_3_nearest_Si_Å": [2.185, 2.19, 2.195], "mean_distance_from_an_empty_site_of_N_to_its_neighbours_Å": [1.758, 1.775, 1.792]}, "(+1/0)_between_different_centres_above_the_valence_band_eV": [1.884, 1.85, 1.82], "(0/-2)_between_different_centres_above_the_valence_band_eV": [3.602, 3.62, 3.631]}, "biaxial_strain_on_(0 0 1)": {"strain_%": [-2.0, -1.0, 0.0, 1.0, 2.0], "stress_GPa": [-12.24, -6.02, 0.0, 5.8, 11.34], "volume_change_per_unit_strain": 1.59, "band_gap_eV": [5.433, 5.61, 5.784, 5.918, 5.763], "rise_of_the_valence_top_beyond_its_mean_slope_meV": [2, 1, 0, 1, 4], "charge_+1": {"change_in_formation_energy_meV": [746, 392, 0, -425, -880], "the_same_at_the_conduction_band_meV": [395, 218, 0, -291, -901], "mean_distance_from_Si_to_its_1_nearest_N_Å": [1.921, 1.931, 1.938, 1.943, 1.945], "mean_distance_from_an_empty_site_of_N_to_its_neighbours_Å": [1.565, 1.576, 1.588, 1.601, 1.616]}, "charge_0": {"change_in_formation_energy_meV": [450, 241, 0, -272, -572], "mean_distance_from_Si_to_its_4_nearest_Si_Å": [2.192, 2.207, 2.224, 2.241, 2.258], "mean_distance_from_an_empty_site_of_N_to_its_neighbours_Å": [1.889, 1.903, 1.919, 1.935, 1.952]}, "charge_-2": {"change_in_formation_energy_meV": [99, 77, 0, -131, -320], "mean_distance_from_Si_to_its_3_nearest_Si_Å": [2.176, 2.183, 2.19, 2.196, 2.202], "mean_distance_from_an_empty_site_of_N_to_its_neighbours_Å": [1.76, 1.768, 1.775, 1.783, 1.792]}, "(+1/0)_between_different_centres_above_the_valence_band_eV": [1.554, 1.7, 1.85, 2.003, 2.158], "(0/-2)_between_different_centres_above_the_valence_band_eV": [3.445, 3.538, 3.62, 3.69, 3.746]}, "uniaxial_stress_along_[1 0 0]_unless_another_is_named": {"strain_%": [-1.0, 0.0, 1.0], "stress_GPa": [-3.38, 0.0, 3.43], "volume_change_per_unit_strain": 0.46, "band_gap_eV": [5.732, 5.784, 5.831], "charge_+1": {"direction": ["[1 0 0]", null, "[1 1 0]"], "change_in_formation_energy_meV": [82, 0, -181], "the_same_at_the_conduction_band_meV": [31, 0, -134], "mean_distance_from_Si_to_its_1_nearest_N_Å": [1.937, 1.938, 1.939], "mean_distance_from_an_empty_site_of_N_to_its_neighbours_Å": [1.579, 1.588, 1.587]}, "charge_0": {"direction": ["[1 0 0]", null, "[0 1 0]"], "change_in_formation_energy_meV": [-96, 0, -362], "mean_distance_from_Si_to_its_4_nearest_Si_Å": [2.221, 2.224, 2.226], "mean_distance_from_an_empty_site_of_N_to_its_neighbours_Å": [1.917, 1.919, 1.929]}, "charge_-2": {"direction": ["[1 0 0]", null, "[1 1 0]"], "change_in_formation_energy_meV": [-145, 0, -150], "mean_distance_from_Si_to_its_3_nearest_Si_Å": [2.19, 2.19, 2.195], "mean_distance_from_an_empty_site_of_N_to_its_neighbours_Å": [1.773, 1.775, 1.777]}, "(+1/0)_between_different_centres_above_the_valence_band_eV": [1.672, 1.85, 1.669], "(0/-2)_between_different_centres_above_the_valence_band_eV": [3.595, 3.62, 3.726]}}, "run_times": ["HSE06 relaxation and search for lower states of the perfect supercell, in the DFT code (168 atoms): 25 s on one H200.", "HSE06 relaxation and search for lower states, in the DFT code, 3 runs (167 atoms): 22 to 27 s each on one H100.", "HSE06 relaxations and searches for lower states under strain of the perfect supercell, in the DFT code, 4 runs (168 atoms): 36 to 72 s each on one H200.", "HSE06 relaxations and searches for lower states under strain of the perfect supercell, in the DFT code (168 atoms): 38 s on one H100.", "HSE06 relaxations and searches for lower states under strain, in the DFT code, 3 runs (167 atoms): 129 to 155 s each on one H100.", "DD-r²SCAN relaxation and search for lower states of the perfect supercell, in the DFT code (168 atoms): 33 s on one H100.", "DD-r²SCAN relaxation and search for lower states, in the DFT code, 3 runs (167 atoms): 32 to 37 s each on one H100.", "r²SCAN relaxation and search for lower states of the perfect supercell, in the DFT code (168 atoms): 95 s on 8 vCPUs (AMD EPYC).", "r²SCAN relaxation and search for lower states, in the DFT code, 3 runs (167 atoms): 187 to 323 s each on 8 vCPUs (AMD EPYC, Intel Xeon)."]}